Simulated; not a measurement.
{"material": "amorphous Si₄₄Al₄₀Ta₁₆ oxide", "family": "silicate, aluminate and oxynitride glasses", "design": {"Al": 40, "Mg": 0, "Sr": 0, "La": 0, "Y": 0, "Sc": 0, "Ta": 16, "Ti": 0, "nitrogen": 0}, "nominal_atomic_percent": {"Si": 15.28, "Al": 13.89, "Ta": 5.56, "O": 65.28}, "method": "One small cell of this glass, which a learned potential quenched from the melt. r²SCAN in the DFT code relaxed the atoms without spin, in a cell whose volume the potential had set, and HSE06 was run on the result. A gap lies between a cell's highest filled and lowest empty levels at Γ, so tail and defect states count. The formation energy is from the elements' crystals and O₂ and N₂ molecules, with no correction. The quench is many orders of magnitude faster than any real melt's, and the glass has no hydrogen or pores, so a deposited film may be denser or lighter. This composition may crystallise or unmix when it is really melted.", "check_against_measurements": "None of these values has been checked against measurements.", "atoms_in_the_cell": {"Al": 11, "O": 53, "Si": 12, "Ta": 5}, "shows_crystalline_order": false, "formation_energy_ev_per_atom": -2.978, "r2scan_gap_ev": 4.464, "hse06_gap_ev": 5.663, "relaxation": {"converged": true, "steps": 6, "energy_change_ev": -0.16, "largest_force_left_ev_per_angstrom": 0.039}, "structure_from_the_learned_potential": {"cubic_cell_side_angstrom": 10.508, "positions_angstrom": {"Al": [[4.213, 2.771, 8.228], [5.977, 0.914, 10.052], [2.552, 1.132, 6.289], [8.99, 3.864, 7.08], [4.131, 9.638, 2.63], [2.982, 8.78, 5.458], [5.932, 7.901, 4.378], [1.254, 5.285, 6.743], [3.461, 9.125, 10.356], [7.989, 6.225, 10.4], [0.236, 0.027, 4.675]], "O": [[4.059, 4.904, 9.688], [2.554, 3.045, 8.677], [2.123, 9.951, 9.449], [0.136, 9.446, 0.528], [4.736, 8.678, 1.226], [8.164, 8.043, 7.417], [6.483, 7.686, 2.776], [7.492, 0.667, 9.319], [7.696, 5.027, 7.271], [10.057, 6.619, 4.214], [9.184, 6.351, 9.159], [2.069, 10.285, 5.281], [10.393, 6.651, 6.771], [1.174, 1.367, 7.338], [6.769, 7.442, 0.065], [4.056, 1.12, 7.362], [7.064, 8.897, 5.208], [1.717, 3.013, 2.843], [2.877, 2.476, 5.263], [1.255, 4.501, 5.162], [10.221, 9.019, 5.468], [0.194, 4.157, 7.673], [8.957, 0.48, 4.344], [5.014, 3.839, 7.082], [7.106, 4.669, 10.442], [1.111, 7.735, 2.106], [0.665, 4.892, 1.581], [2.675, 9.724, 1.52], [3.318, 7.491, 9.762], [6.936, 2.202, 3.455], [5.753, 6.342, 5.219], [0.581, 10.196, 3.014], [8.682, 3.363, 5.439], [8.897, 6.473, 1.397], [6.167, 9.931, 7.336], [6.341, 0.908, 1.2], [5.238, 2.505, 9.646], [3.729, 9.043, 7.021], [9.058, 2.472, 8.156], [0.693, 2.661, 0.185], [8.581, 0.077, 6.987], [4.236, 8.658, 4.151], [0.38, 1.92, 4.729], [5.09, 3.109, 1.866], [5.102, 5.928, 1.4], [10.173, 0.577, 9.149], [2.533, 5.834, 7.747], [9.626, 2.899, 2.368], [4.665, 0.697, 3.104], [5.088, 6.539, 8.032], [0.014, 8.561, 8.523], [1.869, 7.426, 5.325], [4.732, 10.17, 9.436]], "Si": [[7.526, 9.352, 6.656], [5.819, 7.43, 1.35], [5.74, 1.691, 2.451], [3.641, 6.264, 8.812], [0.575, 3.254, 1.701], [8.723, 0.885, 8.376], [1.589, 3.038, 4.5], [4.648, 10.11, 7.759], [9.515, 7.409, 8.03], [1.093, 9.364, 1.817], [0.265, 7.553, 5.369], [0.555, 9.721, 9.491]], "Ta": [[8.767, 2.219, 3.972], [10.396, 6.376, 2.375], [5.365, 4.302, 0.426], [5.941, 5.42, 6.816], [0.771, 2.546, 8.708]]}}, "structure_relaxed_by_dft": {"cubic_cell_side_angstrom": 10.508, "positions_angstrom": {"Al": [[4.232, 2.777, 8.199], [5.968, 0.923, 10.049], [2.562, 1.115, 6.259], [8.988, 3.839, 7.07], [4.12, 9.661, 2.651], [2.97, 8.756, 5.457], [5.931, 7.898, 4.398], [1.279, 5.292, 6.698], [3.468, 9.138, 10.364], [8.0, 6.246, 10.426], [0.213, 0.041, 4.665]], "O": [[4.025, 4.9, 9.68], [2.548, 3.043, 8.625], [2.13, 9.956, 9.436], [0.144, 9.419, 0.51], [4.756, 8.715, 1.233], [8.14, 8.039, 7.419], [6.495, 7.686, 2.798], [7.515, 0.681, 9.375], [7.698, 5.0, 7.298], [10.026, 6.62, 4.204], [9.195, 6.378, 9.179], [2.052, 10.261, 5.281], [10.379, 6.652, 6.763], [1.174, 1.356, 7.316], [6.816, 7.492, 0.091], [4.043, 1.104, 7.35], [7.05, 8.923, 5.222], [1.77, 2.951, 2.834], [2.888, 2.467, 5.257], [1.268, 4.488, 5.125], [10.204, 9.016, 5.452], [0.215, 4.143, 7.631], [8.943, 0.481, 4.348], [4.982, 3.854, 7.022], [7.077, 4.708, 10.451], [1.112, 7.729, 2.107], [0.712, 4.865, 1.644], [2.663, 9.714, 1.515], [3.317, 7.502, 9.757], [6.937, 2.184, 3.402], [5.751, 6.348, 5.251], [0.572, 10.188, 3.008], [8.68, 3.347, 5.441], [8.913, 6.444, 1.432], [6.168, 9.933, 7.375], [6.217, 0.853, 1.211], [5.255, 2.515, 9.611], [3.74, 9.018, 7.012], [9.081, 2.47, 8.174], [0.737, 2.674, 0.186], [8.568, 0.078, 7.031], [4.229, 8.65, 4.153], [0.367, 1.928, 4.714], [5.074, 3.121, 1.855], [5.12, 5.974, 1.369], [10.196, 0.591, 9.156], [2.547, 5.863, 7.712], [9.674, 2.882, 2.384], [4.607, 0.731, 3.159], [5.12, 6.524, 8.064], [0.004, 8.582, 8.505], [1.841, 7.408, 5.318], [4.724, 10.171, 9.431]], "Si": [[7.518, 9.367, 6.668], [5.844, 7.479, 1.361], [5.689, 1.699, 2.46], [3.644, 6.267, 8.816], [0.62, 3.217, 1.712], [8.725, 0.896, 8.415], [1.599, 3.015, 4.485], [4.639, 10.097, 7.762], [9.504, 7.421, 8.026], [1.088, 9.359, 1.811], [0.233, 7.552, 5.356], [0.564, 9.723, 9.488]], "Ta": [[8.761, 2.217, 3.961], [10.426, 6.356, 2.386], [5.341, 4.346, 0.443], [5.949, 5.411, 6.827], [0.792, 2.535, 8.686]]}}, "run_times": ["a learned potential's quench at 7 K/ps in LAMMPS, 4 melts to a run, 4 runs (400 to 401 atoms): 3,946 to 4,149 s each on 4 vCPUs (AMD EPYC).", "a learned potential's quench of 6 small cells in LAMMPS (81 atoms): 197 s on 4 vCPUs (AMD EPYC).", "r²SCAN relaxation, 6 runs (81 to 83 atoms): 35 to 83 s each on 16 vCPUs (AMD EPYC, Intel Xeon).", "r²SCAN single point, 6 runs (81 to 83 atoms): 5 to 13 s each on 16 vCPUs (AMD EPYC, Intel Xeon).", "HSE06 single point, 6 runs (81 to 83 atoms): 11 to 28 s each on 16 vCPUs (AMD EPYC)."]}